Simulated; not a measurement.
{"formula": "GeO", "space_group": "Pbcm", "property": "effective masses", "method": {"name": "r²SCAN+rVV10 without spin–orbit coupling or phonons, as the bare bands' conductivity masses, averaged over each edge's carriers at 300 K", "program": "The DFT code and BoltzTraP2 26.3.1", "known_error": "In our tests against HSE06 with spin–orbit coupling, r²SCAN's mean masses were 8% off for the electrons of 12 semiconductors and 13% off for the holes of nine, which were mostly too light."}, "notes": ["The layers lie in the bc plane.", "A carrier's mass is the harmonic mean over directions.", "The distance to the next band is the least at one k-point, among the states within 0.1 eV of the edge.", "Coordinates of k are in the reciprocal axes of the conventional cell.", "The remaining notes are on the crystal's structure and ground state.", "The gap in r²SCAN+rVV10 is typically 20 to 30% too narrow, by our tests."], "caution": "The crystal's structure or ground state is in some doubt; see the notes after the results.", "structure": {"cell": {"a": 5.424, "b": 5.008, "c": 4.371}, "sites": [["Ge", "4d", 0.2164, 0.0269, 0.25], ["O", "4d", 0.1161, 0.3957, 0.25]], "relaxed_in": "r²SCAN+rVV10", "starting_structure": "a guess, made by putting other elements into another crystal's structure, and relaxing or resizing it with learned potentials"}, "values": {"electron_mass_mₑ": 0.5, "electron_masses_by_direction_mₑ": {"along c": 0.33, "along a": 0.62, "along b": 0.71}, "electron_mass_within_layers_mₑ": 0.45, "electron_density_of_states_mass_mₑ": 1.3, "effective_density_of_conduction_states_at_300_K_per_cm3": 3.8e+19, "conduction_bottom_at": "near k = (0.5, 0.47, 0.34)", "distance_to_the_next_conduction_band_eV": 0.0, "hole_mass_mₑ": 1.8, "hole_masses_by_direction_mₑ": {"along a": 0.93, "along b": 3.1, "along c": 3.6}, "hole_mass_within_layers_mₑ": 3.3, "hole_density_of_states_mass_mₑ": 3.0, "effective_density_of_valence_states_at_300_K_per_cm3": 1.3e+20, "valence_top_at": "near k = (0, 0.11, 0)", "distance_to_the_next_valence_band_eV": 0.43}, "ground_state": {"method": "r²SCAN+rVV10", "program": "dft", "energy_above_hull_meV_per_atom": 278, "magnetic_order": "none"}, "notes_on_the_results": {"notes": ["The remaining notes are on the crystal's structure and ground state.", "Another structure of this formula, one built by analogy with a form of PbO, in space group Pca2_1, lies 108 meV per atom below the crystal."]}, "run_times": {"this_property": ["r²SCAN+rVV10 single point with band energies, 3 runs (8 atoms, 72 k-points): from 5 s (bands at 84 k-points) to 11 s (bands at 147 k-points) on 4 vCPUs (AMD EPYC), summing to 21 s.", "r²SCAN+rVV10 single point with band energies, 4 runs (8 atoms, 72 k-points): from 5 s (bands at 320 k-points) to 8 s (bands at 247 k-points) on 16 vCPUs (AMD EPYC), summing to 26 s.", "BoltzTraP2, band interpolation and Boltzmann transport (8 atoms, 4 bands, 714 irreducible k-points): 39 s on 4 vCPUs (AMD EPYC).", "Together these used 11 vCPU-minutes."]}}